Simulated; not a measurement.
{"reaction": "YCl3 + SiH3 → YCl2 + SiH3Cl", "what": "Abstraction in the gas: SiH3 takes Cl from Y.", "about": "One reaction of two uncharged molecules in the gas. The first is a precursor for atomic layer or chemical vapour deposition, a fragment of one or the product of its earlier exchanges, and the other a co-reactant, etchant, by-product or radical that it may meet. Such reactions run where doses overlap, and are only analogues of those on a surface. The reaction was listed by rule, so the same pair may react faster in another way, and its molecules may never have been made. Each is taken as a monomer, though some, such as BH3 and many of Al's, dimerise. Formulas show which atoms are joined, and no multiple bonds.", "method": {"program": "PySCF 2.15.1, in Gaussian basis sets with density fitting. Elements beyond Kr have scalar-relativistic core potentials, and lighter ones no relativity.", "search": "The learned potential OrbMol-v2 searched each molecule's shapes, conformers and spins. It sought the path from random guesses with the bonds half made, and by drawing the free molecules together, and followed each saddle down on both sides. Isomers of one complex are taken to interconvert freely.", "structures": "The lowest few forms of each molecule and the lowest path's saddles were relaxed in ωB97X-D3(BJ), in def2-TZVP with def2-SVP on C and H. So were that path's intermediates, and the reactants' complex and the deepest one where the potential binds them by over 34 kJ/mol, in one whole spin. That functional also gave the harmonic vibrations (by finite differences), the dipoles, the Mayer bond orders and the Hirshfeld charges, whose free atoms are spherical, spin-restricted Hartree–Fock ones.", "energies": "Single points on those structures in def2-TZVPD, with no counterpoise correction. ωB97M-V is the main method, and each molecule has the spin that is lowest in it. Open shells are unrestricted, and so is a singlet saddle, pair's complex or molecule with a partly filled d shell, where ωB97X-D3(BJ) finds that lower. Those states were tested for stability only in that functional, from which the others start. The d⁰ molecules of Cr, Ru and Os were tested too, unless a doubt says otherwise, but are taken as open shells only where all four functionals prefer that by 8 kJ/mol or more, since exact exchange favours it. Other singlet molecules are restricted and untested. r²SCAN has no exact exchange, and usually puts barriers too low. Spin–orbit coupling is left out, but for the levels of free O, OH and halogen atoms, which are from separate first-order PBE0 runs in our DFT code.", "CCSD(T)": "On restricted Hartree–Fock orbitals with a frozen core, in def2-TZVPP, plus MP2's change on going to def2-QZVPP. It isn't extrapolated to a complete basis. Transition metals' outer s and p shells, and the d shells of Ga to Br and In to I, are correlated in these valence bases with no counterpoise correction, which overbinds their saddles and complexes (by up to 26 kJ/mol, or 39%, in a few tests in MP2).", "thermal_terms": "Ideal gases at 1 bar, of rigid rotors with unscaled harmonic vibrations, each in one conformer. The entropy of modes under about 100 cm⁻¹ is damped by Grimme's formula. All the methods share these terms."}, "known_errors": ["Against measurements on small molecules, ωB97M-V missed three of our five marks. Its reaction enthalpies are off by 7 kJ/mol on average (8%) in 27 cases with no transition metal, which passed, and by 20 (24%) in 14 with one, which missed. Its 16 rates of abstraction are off threefold on average, which passed. Its 12 other rates are off twentyfold, and their changes between like cases by 106%, which missed. The worst are its only two of transition metals: Ti(NMe2)4 with NH3 is ten million times too slow, for no known reason, and Fe(CO)4 with H2, which changes spin, 20,000 times too fast. Its 20 activation energies are off by 7 kJ/mol (42%), which missed. In that order CCSD(T), which lacks that Ti case, is off by 6%, 16%, elevenfold, eightfold and 21%. Four more cases have no calculated rate. Nearly all the rates are of silanes and germanes, and none is of Mo, W, Ru, Rh or Ir, nor of an exchange between centres, a silylation, an addition to an oxo or a transfer of O.", "In 47 random cases with a rate, most of them small, a separate search from other random starts gave one over ten times higher in 1 (2%), by 300,000 times, and over ten times lower in 2.", "DFT refines only the potential's lowest saddle for a stage, unless that fails. "], "molecules": {"YCl3": {"spin": "singlet", "reacting_bonds": ["Y–Cl 2.43 Å, order 1.02"], "charges_e": ["Y +0.87"], "dipole_D": 0.06, "symmetry_number": 6}, "SiH3": {"spin": "doublet", "dipole_D": 0.01, "symmetry_number": 3}, "YCl2": {"spin": "doublet", "charges_e": ["Y +0.60"], "dipole_D": 2.83, "symmetry_number": 2}, "SiH3Cl": {"spin": "singlet", "reacting_bonds": ["Si–Cl 2.05 Å, order 1.13"], "charges_e": ["Si +0.34"], "dipole_D": 1.34, "symmetry_number": 3}}, "reaction_enthalpy_at_298_K_kJ_mol": {"ωB97M-V": 55.0, "PW6B95-D3(BJ)": 54.2, "PBE0-D3(BJ)": 58.6, "r²SCAN-D4": 69.4, "CCSD(T)": 63.3, "range": "15.2 kJ/mol, 25% of their mean size", "signs": "agree"}, "of_which_zero_point_kJ_mol": 10.3, "reaction_entropy_at_298_K_J_mol_K": 2.8, "ωB97M-V_reaction_free_energy_at_1_bar_kJ_mol": {"100 °C": 53.6, "200 °C": 52.8, "300 °C": 52.0, "400 °C": 51.2}, "paths": [{"whole_spin": "doublet", "tries": 264, "path": "The lowest found, which DFT didn't confirm whole, so it has no rate. A lower one may exist.", "stages": [{"no_saddle_in_DFT": "The potential has one between the reactants' complex and the products' complex. DFT converged one from it, but its descents didn't reach those minima.", "electronic_energy_of_the_potentials_saddle_over_the_free_reactants_kJ_mol": {"ωB97M-V": 3.7, "PW6B95-D3(BJ)": -6.5, "PBE0-D3(BJ)": -9.5, "r²SCAN-D4": -7.3, "range": "13.2 kJ/mol, of values near zero", "signs": "differ"}}], "lowest_complexes_found": [{"what": "the reactants' complex", "enthalpy_over_the_free_reactants_at_298_K_kJ_mol": {"ωB97M-V": -34.1, "PW6B95-D3(BJ)": -43.4, "PBE0-D3(BJ)": -45.3, "r²SCAN-D4": -42.9, "range": "11.2 kJ/mol, 27% of their mean size", "signs": "agree"}, "entropy_at_298_K_J_mol_K": -115.8, "parting": ["Y–Cl 2.47 Å, order 0.90"], "forming": ["Si–Cl 3.12 Å, order 0.13"], "other_bonds_between_the_two": ["Y–Si 3.05 Å, order 0.35"], "charge_on_the_first_reactants_atoms_e": -0.17, "spin_on_them": 0.32}]}], "run_times": ["search over shapes, conformers and spins, with the learned potential OrbMol-v2, 4 runs (3 to 5 atoms): 11 to 12 s each on 4 vCPUs (AMD EPYC).", "ωB97X-D3(BJ) relaxations and vibrations, and single points in four functionals, in PySCF (4 atoms): 78 s on 8 vCPUs (AMD EPYC).", "ωB97X-D3(BJ) relaxations and vibrations, and single points in four functionals, in PySCF, 2 runs (4 to 5 atoms): 22 to 37 s each on 4 vCPUs (AMD EPYC).", "ωB97X-D3(BJ) relaxations and vibrations, and single points in four functionals, in PySCF (3 atoms): 86 s on 16 vCPUs (AMD EPYC).", "search for a reaction's path, with the learned potential OrbMol-v2, 2 runs (8 atoms): 182 to 267 s each on 16 vCPUs (AMD EPYC, Intel Xeon).", "ωB97X-D3(BJ) saddle search and vibrations, and single points in four functionals, in PySCF (8 atoms): 2,948 s on 8 vCPUs (Intel Xeon).", "ωB97X-D3(BJ) relaxation of a complex, its vibrations, and single points in four functionals, in PySCF (8 atoms): 473 s on 8 vCPUs (AMD EPYC).", "CCSD(T) in a triple-zeta basis, and MP2 in that and a quadruple-zeta one, in PySCF (4 atoms): 117 s on 8 vCPUs (AMD EPYC).", "CCSD(T) in a triple-zeta basis, and MP2 in that and a quadruple-zeta one, in PySCF, 3 runs (3 to 5 atoms): 16 to 161 s each on 4 vCPUs (AMD EPYC)."]}